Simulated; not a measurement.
{"subject": "Diffusion of Al in place of Si, with one Si vacancy, along the Σ3 (111)[1-10] symmetric tilt boundary of NiSi2 (fluorite)", "series": ["Vacancies, alone or with a guest, diffusing along the Σ3 (111)[1-10] symmetric tilt boundary of NiSi2 (fluorite), in which the moving element changes", "Diffusion of Al in place of Si, with one Si vacancy, along grain boundaries of NiSi2 (fluorite), in which the boundary changes"], "method": "Plane-wave PAW r²SCAN, at a cutoff of 480 eV, with no spin–orbit coupling, zero-point energy, tunnelling or entropy. The periodic cell has 210 sites and one defect, 10.1 Å from its images. Its size is fixed, as are the atoms at its second boundary, 16.4 Å away. The perfect crystal's cell has 96 sites, and meshes that are about as dense. A learned potential proposed the defect's forms and the hops between them, some of several atoms at once, within about 4.5 Å of the boundary. An optimiser of ours then relaxed on r²SCAN's forces the forms that might be lowest, and the forms and saddles of the lowest routes, aiming at 0.03 eV/Å, on 4 k-points and with a Gaussian smearing of 0.25 eV. Those runs had no spin. Hops in which atoms pass from site to site in a ring round the cell, or that take an antisite about half its width from the rest of the defect, were left out. Each relaxed hop was traced from end to end, in steps that move no atom by more than about 1 Å, so a short one may have no points but its ends and its top. No frequencies were calculated. Each energy is a single point on 21 k-points, with a search for lower electronic states, extrapolated from a smearing of 0.15 eV. There the program solves a few k-points and interpolates to the rest, and the search's trials take a coarser mesh. The other methods are such single points on r²SCAN's deciding structures, on 21 k-points, scaled to their own volume of NiSi2: PBEsol (360 eV, lengths × 1.0007) and RPBE (360 eV, lengths × 1.0174). Lengths, charges and moments are r²SCAN's. A route is a chain of hops that carries Al on without end, at least partly along the named direction, and its migration barrier is its highest point over that defect's lowest form. A guest and its vacancy or extra atom travel together, within about half the cell's width, so routes on which they part are left out. Of the host's atoms only Si was sent from site to site, so forms and routes with antisites weren't sought, though any that turned up count. They could raise or lower the barrier. Each migration barrier counts from the lowest state in its own cell, so where the boundary binds the mover it can have a higher one than the crystal and still carry more.", "known_errors": "In random cases without a gap, a second search, twice as hard and on another potential, changed the easiest direction's value by 0.03 eV on average (2% of the mean value), and by over 0.1 eV in 4 of 32, and the other direction's by 0.02 eV on average (1% of the mean value), and by over 0.1 eV in 3 of 32. In tests, mostly of metals' grain boundaries, a new search in a cell of about twice the area changed the easiest direction's value by 0.15 eV on average (8% of the mean value), and by over 0.1 eV in 7 of 12, and the other direction's by 0.13 eV on average (6% of the mean value), and by over 0.1 eV in 3 of 11. One ordered boundary or interface at 0 K isn't a real one, which is more disordered and has many routes. ", "lab_check": "Too few measurements could be compared to pass or fail our migration barriers in conducting compounds. The mean error of r²SCAN was 1.56 eV for 3 loosely measured activation energies of guests in films of TiN (205% of their size, with all of ours too high). Such measurements disagree widely, and a film may have open gaps between its grains.", "clean_boundary": {"method": "r²SCAN", "crystal": "fluorite", "sigma": 3, "disorientation_deg": 60.0, "energy_J_m2": 0.639, "excess_volume_A": 0.82, "work_of_separation_J_m2": 1.59, "roomiest_hole_radius_A": 2.51, "roomiest_hole_radius_in_the_bulk_A": 2.33, "repeat_in_coincidence_cells": 1, "found_by": "A search of 7,980 trials on interatomic potentials, ranked by the learned PET-MAD, varied the grains' slide, the boundary's number of atoms and its repeat, at the crystal's composition. r²SCAN relaxed the lowest candidates, and this is the lowest of those that ended soundly, or the simplest that ties with it."}, "in_the_perfect_crystal": [{"defect": "Al in place of Si, with one Si vacancy", "searched": {"PET-MAD": {"starts": 105, "forms": 8, "paths": 13}, "r²SCAN": {"forms": 5, "paths": 2}}, "forms": [{"form": "A", "Al": {"neighbours_A": {"Ni": [2.39, 2.39, 2.39, 2.41], "Si": [2.68, 2.68, 2.68, 2.69, 2.69, 2.69]}, "next_atom_beyond_those_A": 3.8, "Voronoi_volume_A3": 14.4, "from_the_nearest_Si_site_A": 0.01, "Bader_charge_e": 2.2}, "emptiest_Si_site_before_it_was_emptied": {"neighbours_A": {"Ni": [2.33, 2.33, 2.33, 2.33], "Si": [2.69, 2.69, 2.69, 2.69, 2.69, 2.69]}, "next_atom_beyond_those_A": 3.81, "Voronoi_volume_A3": 14.0}, "nearest_atom_to_that_site_now_A": 2.43, "Al_to_that_A": 4.65, "over_the_lowest_form_eV": {"r²SCAN": 0.0}}, {"form": "B", "Al": {"neighbours_A": {"Ni": [2.39, 2.39, 2.39, 2.4], "Si": [2.68, 2.68, 2.68, 2.68, 2.69, 2.69]}, "next_atom_beyond_those_A": 3.81, "Voronoi_volume_A3": 14.4, "from_the_nearest_Si_site_A": 0.0, "Bader_charge_e": 2.2}, "emptiest_Si_site_before_it_was_emptied": {"neighbours_A": {"Ni": [2.33, 2.33, 2.33, 2.33], "Si": [2.69, 2.69, 2.69, 2.69, 2.69, 2.69]}, "next_atom_beyond_those_A": 3.81, "Voronoi_volume_A3": 14.0}, "nearest_atom_to_that_site_now_A": 2.43, "Al_to_that_A": 6.02, "over_the_lowest_form_eV": {"r²SCAN": 0.02}}, {"form": "C", "Al": {"neighbours_A": {"Ni": [2.39, 2.39, 2.39, 2.39], "Si": [2.68, 2.68, 2.68, 2.68, 2.76, 2.76]}, "next_atom_beyond_those_A": 3.81, "Voronoi_volume_A3": 14.6, "from_the_nearest_Si_site_A": 0.0, "Bader_charge_e": 2.18}, "emptiest_Si_site_before_it_was_emptied": {"neighbours_A": {"Ni": [2.33, 2.33, 2.33, 2.33], "Si": [2.69, 2.69, 2.69, 2.69, 2.69, 2.69]}, "next_atom_beyond_those_A": 3.81, "Voronoi_volume_A3": 14.0}, "nearest_atom_to_that_site_now_A": 2.42, "Al_to_that_A": 5.39, "over_the_lowest_form_eV": {"r²SCAN": 0.06}}, {"form": "D", "Al": {"neighbours_A": {"Ni": [2.36, 2.4, 2.4, 2.41], "Si": [2.67, 2.68, 2.68, 2.69, 2.69, 2.69]}, "next_atom_beyond_those_A": 3.8, "Voronoi_volume_A3": 14.4, "from_the_nearest_Si_site_A": 0.02, "Bader_charge_e": 2.2}, "emptiest_Si_site_before_it_was_emptied": {"neighbours_A": {"Ni": [2.33, 2.33, 2.33, 2.33], "Si": [2.69, 2.69, 2.69, 2.69, 2.69, 2.69]}, "next_atom_beyond_those_A": 3.81, "Voronoi_volume_A3": 14.0}, "nearest_atom_to_that_site_now_A": 2.41, "Al_to_that_A": 3.79, "over_the_lowest_form_eV": {"r²SCAN": 0.07}}, {"form": "E", "Al": {"neighbours_A": {"Ni": [2.38, 2.38, 2.46, 2.47], "Si": [2.67, 2.68, 2.68, 2.68, 2.8]}, "next_atom_beyond_those_A": 3.64, "Voronoi_volume_A3": 16.0, "from_the_nearest_Si_site_A": 0.13, "Bader_charge_e": 2.09}, "emptiest_Si_site_before_it_was_emptied": {"neighbours_A": {"Ni": [2.33, 2.33, 2.33, 2.33], "Si": [2.69, 2.69, 2.69, 2.69, 2.69, 2.69]}, "next_atom_beyond_those_A": 3.81, "Voronoi_volume_A3": 14.0}, "nearest_atom_to_that_site_now_A": 2.43, "Al_to_that_A": 2.56, "over_the_lowest_form_eV": {"r²SCAN": 0.26}}], "main_hops": [{"hop": 1, "between_forms": ["E", "E"], "atoms_that_move_A": [["Al", 2.44]], "Al_at_the_top": {"neighbours_A": {"Ni": [2.19, 2.19]}, "next_atom_beyond_those_A": 2.96, "Voronoi_volume_A3": 17.9, "Bader_charge_e": 1.92}, "top_over_its_two_ends_eV": {"r²SCAN": [0.98, 0.98]}, "top_over_the_lowest_form_eV": {"r²SCAN": 1.24}}, {"hop": 2, "between_forms": ["D", "E"], "atoms_that_move_A": [["Si", 2.5]], "Si_at_the_top": {"neighbours_A": {"Ni": [2.12, 2.14]}, "next_atom_beyond_those_A": 2.78, "Voronoi_volume_A3": 17.6, "Bader_charge_e": 0.6}, "top_over_its_two_ends_eV": {"r²SCAN": [1.38, 1.18]}, "top_over_the_lowest_form_eV": {"r²SCAN": 1.44}}], "lowest_route_in_any_direction": {"hops_in_a_repeat": 10, "repeat_A": 5.38, "highest_hop": 2, "migration_barrier_eV": {"r²SCAN": 1.44, "PBEsol": 1.31, "RPBE": 1.26}}}], "at_the_boundary": [{"defect": "Al in place of Si, with one Si vacancy", "searched": {"PET-MAD": {"starts": 290, "forms": 43, "paths": 77}, "r²SCAN": {"forms": 6, "paths": 4}}, "forms": [{"form": "A", "Al": {"height_A": 4.26, "neighbours_A": {"Ni": [2.33, 2.38, 2.39, 2.41], "Si": [2.67, 2.68, 2.68, 2.7, 2.72, 2.72]}, "next_atom_beyond_those_A": 3.73, "Voronoi_volume_A3": 14.4, "from_the_nearest_Si_site_A": 0.05, "Bader_charge_e": 2.18}, "emptiest_Si_site_before_it_was_emptied": {"height_A": 4.31, "neighbours_A": {"Ni": [2.23, 2.34, 2.34, 2.34], "Si": [2.68, 2.68, 2.68, 2.75, 2.75, 2.75]}, "next_atom_beyond_those_A": 3.81, "Voronoi_volume_A3": 14.1}, "nearest_atom_to_that_site_now_A": 2.08, "Al_to_that_A": 3.79, "over_the_lowest_form_eV": {"r²SCAN": 0.0}}, {"form": "B", "Al": {"height_A": 2.7, "neighbours_A": {"Ni": [2.37, 2.37, 2.38, 2.48], "Si": [2.62, 2.62, 2.64, 2.73, 2.74]}, "next_atom_beyond_those_A": 3.75, "Voronoi_volume_A3": 15.5, "from_the_nearest_Si_site_A": 0.07, "Bader_charge_e": 2.1}, "emptiest_Si_site_before_it_was_emptied": {"height_A": 4.31, "neighbours_A": {"Ni": [2.23, 2.34, 2.34, 2.34], "Si": [2.68, 2.68, 2.68, 2.75, 2.75, 2.75]}, "next_atom_beyond_those_A": 3.81, "Voronoi_volume_A3": 14.1}, "nearest_atom_to_that_site_now_A": 2.37, "Al_to_that_A": 2.68, "over_the_lowest_form_eV": {"r²SCAN": 0.31}}, {"form": "C", "Al": {"height_A": 4.18, "neighbours_A": {"Ni": [2.34, 2.41, 2.44, 2.44], "Si": [2.69, 2.7, 2.72, 2.72, 2.75]}, "next_atom_beyond_those_A": 3.72, "Voronoi_volume_A3": 15.9, "from_the_nearest_Si_site_A": 0.15, "Bader_charge_e": 2.07}, "emptiest_Si_site_before_it_was_emptied": {"height_A": 2.66, "neighbours_A": {"Ni": [2.27, 2.27, 2.27, 2.46], "Si": [2.64, 2.64, 2.64, 2.75, 2.75, 2.75]}, "next_atom_beyond_those_A": 3.81, "Voronoi_volume_A3": 13.9}, "nearest_atom_to_that_site_now_A": 2.15, "Al_to_that_A": 2.62, "over_the_lowest_form_eV": {"r²SCAN": 0.9}}], "main_hops": [{"hop": 1, "between_forms": ["one that isn't listed", "C"], "atoms_that_move_A": [["Si", 2.71]], "Si_at_the_top": {"height_A": 1.31, "neighbours_A": {"Ni": [2.2, 2.21, 2.77], "Si": [2.53, 2.58, 2.67]}, "next_atom_beyond_those_A": 3.39, "Voronoi_volume_A3": 17.7, "Bader_charge_e": 0.37}, "top_over_the_lowest_form_eV": {"r²SCAN": 1.56}}, {"hop": 2, "between_forms": ["one that isn't listed", "C"], "atoms_that_move_A": [["Si", 2.71]], "Si_at_the_top": {"height_A": 1.3, "neighbours_A": {"Ni": [2.2, 2.21, 2.78], "Si": [2.53, 2.59, 2.66]}, "next_atom_beyond_those_A": 3.42, "Voronoi_volume_A3": 17.8, "Bader_charge_e": 0.37}, "top_over_the_lowest_form_eV": {"r²SCAN": 1.57}}, {"hop": 3, "between_forms": ["B", "C"], "atoms_that_move_A": [["Al", 2.55]], "Al_at_the_top": {"height_A": 3.39, "neighbours_A": {"Ni": [2.27, 2.3]}, "next_atom_beyond_those_A": 2.89, "Voronoi_volume_A3": 18.1, "Bader_charge_e": 1.82}, "top_over_its_two_ends_eV": {"r²SCAN": [1.27, 0.68]}, "top_over_the_lowest_form_eV": {"r²SCAN": 1.58}}], "lowest_route_along_[1-10]": {"hops_in_a_repeat": 5, "repeat_A": {"[1-10]": 1.9, "[11-2]": 3.3}, "highest_hop": 3, "migration_barrier_eV": {"r²SCAN": 1.58, "PBEsol": 1.34, "RPBE": 1.35}}, "lowest_route_along_[11-2]": {"hops_in_a_repeat": 5, "repeat_A": {"[1-10]": 1.9, "[11-2]": 3.3}, "highest_hop": 3, "migration_barrier_eV": {"r²SCAN": 1.58, "PBEsol": 1.34, "RPBE": 1.35}}}], "result": {"in the perfect crystal": {"migration_barrier_eV": {"r²SCAN": 1.44, "PBEsol": 1.31, "RPBE": 1.26}}, "along [1-10]": {"migration_barrier_eV": {"r²SCAN": 1.58, "PBEsol": 1.34, "RPBE": 1.35}}, "along [11-2]": {"migration_barrier_eV": {"r²SCAN": 1.58, "PBEsol": 1.34, "RPBE": 1.35}}, "segregation_energy_eV_negative_if_bound": {"r²SCAN": 1.51, "PBEsol": 1.19, "RPBE": 0.88}, "easiest_top_over_the_lowest_state_in_the_perfect_crystal_eV": {"r²SCAN": 3.09, "PBEsol": 2.53, "RPBE": 2.23}, "easiest_direction_less_the_perfect_crystal_eV": {"r²SCAN": 0.14, "PBEsol": 0.04, "RPBE": 0.09}, "agreement": "In r²SCAN and RPBE the migration barrier is higher along the boundary. In PBEsol the difference is within 0.05 eV of zero. They span 0.10 eV, or 71% of the largest.", "with_the_segregation_energy_counted": {"about": "That difference plus the segregation energy is the change in the activation energy of the flux that this defect carries, while it's dilute and in equilibrium with the perfect crystal. A strongly bound one soon fills its sites, and then gains less. Another defect may carry more.", "easiest_direction_less_the_perfect_crystal_eV": {"r²SCAN": 1.64, "PBEsol": 1.23, "RPBE": 0.97}, "agreement": "The methods agree on the sign. In r²SCAN, PBEsol and RPBE that flux has a higher activation energy along the boundary. They span 0.67 eV, or 41% of the largest."}, "log10_rates": {"about": "The common logarithm of (kT/h) exp(−E/kT), per second, with that migration barrier as E. The prefactor is assumed, and entropies and correlation are left out, so it may be off by a few powers of ten. It's for a defect that is already there.", "at_100_C": {"easiest direction": {"r²SCAN": -8.4, "PBEsol": -5.2, "RPBE": -5.3, "spread": 3.2}, "perfect crystal": {"r²SCAN": -6.6, "PBEsol": -4.8, "RPBE": -4.1, "spread": 2.5}}, "at_400_C": {"easiest direction": {"r²SCAN": 1.3, "PBEsol": 3.1, "RPBE": 3.0, "spread": 1.8}, "perfect crystal": {"r²SCAN": 2.4, "PBEsol": 3.3, "RPBE": 3.7, "spread": 1.3}}}}, "structures": {"of": "Al in place of Si, with one Si vacancy, at the boundary, relaxed in r²SCAN", "cell_A": [[9.5214, -3.2983, 0.0], [7.6171, 6.5966, 0.0], [0.0, 0.0, 32.7343]], "boundary_at_z_A": 16.37, "symbols": "Si Si Si Si Si Si Si Si Si Si Si Si Si Si Ni Ni Ni Ni Ni Ni Ni Ni Ni Ni Ni Ni Ni Ni Ni Ni Ni Ni Ni Ni Ni Ni Ni Ni Ni Ni Ni Ni Ni Ni Ni Ni Ni Ni Ni Ni Ni Ni Ni Ni Ni Ni Ni Ni Ni Ni Ni Ni Ni Ni Ni Ni Ni Ni Ni Ni Ni Ni Ni Ni Ni Ni Ni Ni Ni Ni Ni Ni Ni Ni Si Si Si Si Si Si Si Si Si Si Si Si Si Si Si Si Si Si Si Si Si Si Si Si Si Si Si Si Si Si Si Si Si Si Si Si Si Si Si Si Si Si Si Si Si Si Si Si Si Si Si Si Si Si Si Si Si Si Si Si Si Si Si Si Si Si Si Si Si Si Si Si Si Si Si Si Si Si Si Si Si Si Si Si Si Si Si Si Si Si Si Si Si Si Si Si Si Si Si Si Si Si Si Si Si Si Si Si Si Si Si Si Si Si Si Si Si Si Si Si Si Si Si Si Al", "lowest_form_A": [[1.9, 0.0, 1.2], [1.9, 0.0, 31.53], [5.71, 0.0, 1.2], [5.71, 0.0, 31.53], [7.62, 3.3, 1.2], [7.62, 3.3, 31.53], [9.52, 0.0, 1.2], [9.52, 0.0, 31.53], [11.43, 3.3, 1.2], [11.43, 3.3, 31.53], [13.33, -0.0, 1.2], [13.33, -0.0, 31.53], [15.23, 3.3, 1.2], [15.23, 3.3, 31.53], [1.9, 2.2, 2.08], [3.8, 1.1, 5.13], [1.91, -0.01, 8.22], [1.87, 2.22, 11.27], [3.8, 1.1, 14.44], [3.82, 1.09, 18.39], [1.91, 2.19, 21.43], [1.91, -0.0, 24.52], [3.81, 1.1, 27.6], [1.9, 2.2, 30.64], [5.71, 2.2, 2.09], [7.62, 1.1, 5.12], [5.7, -0.0, 8.19], [5.75, 2.23, 11.28], [7.63, 1.09, 14.29], [7.62, 1.08, 18.4], [5.72, 2.19, 21.44], [5.72, -0.0, 24.52], [7.62, 1.1, 27.6], [5.71, 2.2, 30.64], [7.62, 5.5, 2.09], [9.52, 4.39, 5.12], [7.62, 3.3, 8.21], [7.63, 5.5, 11.27], [9.5, 4.38, 14.29], [9.53, 4.38, 18.4], [7.62, 5.49, 21.44], [7.62, 3.29, 24.52], [9.52, 4.39, 27.6], [7.62, 5.5, 30.64], [9.52, 2.2, 2.09], [11.42, 1.09, 5.12], [9.51, -0.01, 8.21], [9.51, 2.18, 11.27], [11.4, 1.08, 14.29], [11.42, 1.09, 18.4], [9.52, 2.19, 21.44], [9.52, -0.01, 24.52], [11.42, 1.1, 27.6], [9.52, 2.2, 30.64], [11.42, 5.5, 2.09], [13.33, 4.39, 5.13], [11.42, 3.28, 8.18], [11.41, 5.45, 11.29], [13.33, 4.38, 14.13], [13.33, 4.38, 18.39], [11.43, 5.49, 21.44], [11.43, 3.3, 24.52], [13.33, 4.39, 27.6], [11.43, 5.5, 30.64], [13.33, 2.2, 2.09], [15.23, 1.09, 5.12], [13.33, 0.0, 8.22], [13.33, 2.17, 11.29], [15.24, 1.08, 14.29], [15.24, 1.09, 18.41], [13.33, 2.19, 21.44], [13.33, -0.0, 24.52], [15.23, 1.1, 27.6], [13.33, 2.2, 30.64], [15.24, 5.5, 2.09], [17.14, 4.39, 5.13], [15.24, 3.29, 8.19], [15.24, 5.49, 11.29], [17.15, 4.38, 14.29], [17.14, 4.38, 18.4], [15.24, 5.49, 21.44], [15.24, 3.29, 24.52], [17.14, 4.39, 27.6], [15.23, 5.5, 30.64], [3.81, 1.1, 2.67], [1.9, 2.19, 4.32], [1.9, -0.0, 5.86], [3.81, 1.1, 7.44], [1.9, 2.19, 8.98], [1.92, 0.0, 10.57], [1.91, 2.18, 13.72], [1.88, -0.04, 15.15], [1.91, -0.02, 17.53], [1.91, 2.19, 18.98], [3.82, 1.09, 20.63], [1.91, -0.0, 22.16], [1.91, 2.19, 23.75], [3.81, 1.1, 25.29], [1.9, -0.0, 26.88], [1.9, 2.19, 28.41], [3.81, 1.1, 30.06], [7.62, 1.1, 2.67], [5.71, 2.19, 4.32], [5.71, -0.0, 5.85], [7.61, 1.1, 7.44], [5.71, 2.17, 8.99], [5.7, -0.03, 10.59], [7.61, 1.08, 12.05], [5.71, 2.18, 13.73], [5.74, -0.05, 15.1], [5.72, -0.02, 17.51], [5.72, 2.19, 18.98], [7.62, 1.09, 20.64], [5.72, -0.01, 22.17], [5.72, 2.19, 23.75], [7.62, 1.09, 25.29], [5.71, -0.0, 26.88], [5.71, 2.19, 28.41], [7.62, 1.1, 30.06], [9.52, 4.4, 2.67], [7.61, 5.49, 4.32], [7.62, 3.3, 5.86], [9.52, 4.39, 7.44], [7.61, 5.51, 8.98], [7.63, 3.31, 10.55], [9.52, 4.38, 12.05], [7.61, 5.48, 13.71], [7.61, 3.28, 15.15], [7.62, 3.29, 17.54], [7.62, 5.48, 18.99], [9.53, 4.39, 20.64], [7.62, 3.29, 22.17], [7.62, 5.49, 23.75], [9.52, 4.39, 25.29], [7.62, 3.3, 26.88], [7.62, 5.49, 28.41], [9.52, 4.4, 30.06], [11.42, 1.1, 2.67], [9.52, 2.2, 4.32], [9.52, -0.0, 5.86], [11.42, 1.08, 7.44], [9.53, 2.2, 8.98], [9.5, -0.01, 10.56], [11.42, 1.11, 12.05], [9.52, 2.19, 13.7], [9.51, -0.02, 15.13], [9.52, -0.01, 17.52], [9.52, 2.18, 18.98], [11.43, 1.1, 20.63], [9.53, -0.01, 22.17], [9.52, 2.19, 23.75], [11.42, 1.1, 25.29], [9.52, -0.0, 26.88], [9.52, 2.2, 28.41], [11.43, 1.1, 30.06], [13.33, 4.4, 2.67], [11.42, 5.5, 4.33], [11.42, 3.29, 5.85], [13.33, 4.39, 7.44], [11.45, 5.47, 9.01], [11.45, 3.29, 10.57], [11.4, 5.51, 13.71], [11.43, 3.3, 15.09], [11.44, 3.29, 17.5], [11.43, 5.49, 18.98], [13.34, 4.39, 20.63], [11.43, 3.29, 22.17], [11.43, 5.49, 23.75], [13.33, 4.39, 25.29], [11.42, 3.3, 26.88], [11.42, 5.49, 28.41], [13.33, 4.4, 30.06], [15.23, 1.1, 2.67], [13.33, 2.19, 4.32], [13.33, -0.0, 5.86], [15.23, 1.09, 7.44], [13.33, 2.21, 9.0], [13.33, -0.01, 10.57], [15.24, 1.12, 12.05], [13.32, 2.17, 13.69], [13.32, 0.04, 15.15], [13.34, 0.0, 17.53], [13.33, 2.19, 18.98], [15.24, 1.1, 20.64], [13.33, -0.01, 22.17], [13.33, 2.19, 23.75], [15.23, 1.09, 25.29], [13.33, -0.0, 26.88], [13.33, 2.19, 28.41], [15.23, 1.1, 30.06], [17.14, 4.4, 2.67], [15.23, 5.49, 4.32], [15.23, 3.29, 5.85], [17.14, 4.39, 7.44], [15.2, 5.48, 9.0], [15.2, 3.3, 10.58], [17.12, 4.4, 12.05], [15.26, 5.49, 13.68], [15.21, 3.3, 15.09], [15.23, 3.29, 17.5], [15.24, 5.48, 18.98], [17.14, 4.39, 20.64], [15.24, 3.29, 22.17], [15.24, 5.49, 23.75], [17.14, 4.39, 25.29], [15.23, 3.3, 26.88], [15.23, 5.49, 28.41], [17.14, 4.4, 30.06], [3.82, 1.09, 12.11]], "top_of_the_easiest_route_A": [[1.9, 0.0, 1.2], [1.9, 0.0, 31.53], [5.71, 0.0, 1.2], [5.71, 0.0, 31.53], [7.62, 3.3, 1.2], [7.62, 3.3, 31.53], [9.52, 0.0, 1.2], [9.52, 0.0, 31.53], [11.43, 3.3, 1.2], [11.43, 3.3, 31.53], [13.33, 0.0, 1.2], [13.33, 0.0, 31.53], [15.23, 3.3, 1.2], [15.23, 3.3, 31.53], [1.9, 2.2, 2.09], [3.8, 1.1, 5.12], [1.89, -0.0, 8.2], [1.79, 2.27, 11.16], [3.98, 0.99, 14.95], [3.86, 1.05, 18.32], [1.96, 2.16, 21.42], [1.93, -0.02, 24.52], [3.82, 1.08, 27.6], [1.91, 2.2, 30.64], [5.71, 2.2, 2.08], [7.59, 1.1, 5.12], [5.68, 0.01, 8.22], [5.69, 2.22, 11.38], [7.7, 1.03, 14.31], [7.66, 1.06, 18.43], [5.74, 2.16, 21.43], [5.74, -0.02, 24.52], [7.63, 1.08, 27.6], [5.72, 2.2, 30.64], [7.62, 5.5, 2.09], [9.51, 4.39, 5.14], [7.57, 3.29, 8.22], [7.6, 5.51, 11.25], [9.59, 4.32, 14.31], [9.57, 4.35, 18.41], [7.66, 5.46, 21.45], [7.64, 3.27, 24.52], [9.53, 4.38, 27.6], [7.62, 5.5, 30.64], [9.52, 2.2, 2.09], [11.42, 1.11, 5.14], [9.49, 0.02, 8.17], [9.47, 2.22, 11.26], [11.51, 1.03, 14.24], [11.47, 1.05, 18.4], [9.56, 2.17, 21.44], [9.55, -0.03, 24.52], [11.44, 1.09, 27.6], [9.52, 2.2, 30.64], [11.42, 5.5, 2.09], [13.32, 4.4, 5.14], [11.4, 3.32, 8.24], [11.37, 5.5, 11.38], [13.43, 4.33, 14.28], [13.38, 4.35, 18.42], [11.46, 5.48, 21.42], [11.45, 3.28, 24.52], [13.34, 4.38, 27.6], [11.43, 5.5, 30.64], [13.33, 2.2, 2.09], [15.22, 1.11, 5.12], [13.32, 0.01, 8.19], [13.32, 2.21, 11.25], [15.32, 1.07, 14.3], [15.28, 1.05, 18.41], [13.37, 2.17, 21.45], [13.35, -0.02, 24.52], [15.25, 1.08, 27.6], [13.33, 2.2, 30.64], [15.23, 5.5, 2.09], [17.13, 4.4, 5.12], [15.22, 3.31, 8.19], [15.18, 5.51, 11.24], [17.25, 4.34, 14.23], [17.19, 4.35, 18.41], [15.28, 5.46, 21.45], [15.26, 3.27, 24.53], [17.15, 4.38, 27.6], [15.24, 5.5, 30.64], [3.8, 1.1, 2.66], [1.89, 2.21, 4.33], [1.89, -0.0, 5.85], [3.79, 1.1, 7.44], [1.88, 2.21, 8.93], [1.91, 0.05, 10.59], [1.89, -0.06, 15.16], [1.93, -0.06, 17.53], [1.96, 2.15, 18.96], [3.85, 1.07, 20.59], [1.94, -0.03, 22.17], [1.94, 2.17, 23.74], [3.83, 1.08, 25.3], [1.92, -0.02, 26.88], [1.92, 2.19, 28.41], [3.81, 1.1, 30.07], [7.61, 1.1, 2.67], [5.7, 2.2, 4.32], [5.69, 0.01, 5.86], [7.58, 1.1, 7.43], [5.66, 2.19, 9.05], [5.62, 0.04, 10.63], [7.58, 1.09, 12.08], [5.72, 2.11, 13.83], [5.94, -0.16, 15.21], [5.79, -0.06, 17.56], [5.75, 2.15, 18.98], [7.66, 1.06, 20.66], [5.75, -0.03, 22.17], [5.74, 2.17, 23.75], [7.64, 1.07, 25.29], [5.73, -0.02, 26.88], [5.72, 2.18, 28.41], [7.62, 1.1, 30.06], [9.52, 4.4, 2.67], [7.61, 5.5, 4.32], [7.6, 3.3, 5.86], [9.49, 4.39, 7.45], [7.61, 5.5, 8.97], [7.56, 3.3, 10.57], [9.48, 4.4, 12.07], [7.69, 5.44, 13.68], [7.68, 3.23, 15.14], [7.67, 3.25, 17.53], [7.66, 5.45, 19.0], [9.56, 4.36, 20.64], [7.65, 3.26, 22.17], [7.64, 5.47, 23.76], [9.54, 4.37, 25.29], [7.63, 3.28, 26.88], [7.63, 5.48, 28.41], [9.52, 4.4, 30.06], [11.42, 1.1, 2.68], [9.51, 2.2, 4.32], [9.5, 0.01, 5.84], [11.41, 1.12, 7.45], [9.49, 2.21, 8.97], [9.44, 0.04, 10.52], [11.4, 1.1, 12.02], [9.59, 2.11, 13.7], [9.66, -0.1, 15.12], [9.55, -0.04, 17.52], [9.57, 2.15, 18.99], [11.47, 1.07, 20.64], [9.57, -0.03, 22.16], [9.55, 2.17, 23.75], [11.45, 1.08, 25.29], [9.54, -0.02, 26.88], [9.53, 2.18, 28.41], [11.43, 1.1, 30.06], [13.32, 4.4, 2.67], [11.41, 5.5, 4.33], [11.41, 3.31, 5.87], [13.31, 4.41, 7.45], [11.4, 5.53, 9.06], [11.4, 3.32, 10.59], [13.31, 4.41, 12.05], [11.5, 5.51, 13.83], [11.51, 3.23, 15.12], [11.48, 3.24, 17.52], [11.47, 5.45, 18.97], [13.37, 4.36, 20.65], [11.46, 3.28, 22.17], [11.46, 5.48, 23.74], [13.35, 4.38, 25.3], [11.44, 3.28, 26.88], [11.44, 5.48, 28.41], [13.33, 4.4, 30.07], [15.23, 1.1, 2.66], [13.32, 2.2, 4.32], [13.32, 0.0, 5.85], [15.22, 1.11, 7.43], [13.32, 2.19, 8.97], [13.3, -0.04, 10.59], [15.22, 1.12, 12.06], [13.4, 2.14, 13.67], [13.36, 0.02, 15.15], [13.38, -0.01, 17.53], [13.38, 2.15, 19.0], [15.27, 1.07, 20.65], [13.37, -0.03, 22.17], [13.36, 2.17, 23.76], [15.26, 1.07, 25.3], [13.34, -0.02, 26.88], [13.34, 2.18, 28.41], [15.24, 1.1, 30.07], [17.14, 4.4, 2.67], [15.22, 5.5, 4.32], [15.22, 3.3, 5.85], [17.12, 4.4, 7.43], [15.2, 5.52, 8.96], [15.22, 3.31, 10.54], [17.12, 4.42, 12.01], [15.35, 5.44, 13.66], [15.34, 3.26, 15.13], [15.29, 3.26, 17.53], [15.29, 5.45, 19.01], [17.18, 4.36, 20.65], [15.27, 3.26, 22.18], [15.26, 5.47, 23.76], [17.16, 4.37, 25.3], [15.25, 3.28, 26.88], [15.25, 5.48, 28.41], [17.14, 4.4, 30.06], [3.01, 1.53, 12.97]]}, "run_times": ["search for forms and paths on the learned potential PET-MAD (209 atoms): 2,275 s on 16 vCPUs (Intel Xeon).", "r²SCAN relaxations of forms, paths and saddles in the DFT code, 6 runs (209 atoms): 15 to 110 s each on one H100.", "force constants on the learned potential PET-MAD, from which DFT's optimiser starts, 4 runs (209 atoms): 75 to 339 s each on 8 vCPUs (AMD EPYC, Intel Xeon).", "search for forms and paths on the learned potential PET-MAD, 8 runs (95 to 209 atoms): 3 to 534 s each on 8 vCPUs (AMD EPYC, Intel Xeon).", "r²SCAN single point, with a search for lower electronic states, in the DFT code, 6 runs (209 atoms): 61 to 71 s each on one H100.", "PBEsol stresses of the perfect crystal, for its lattice, in the DFT code (3 atoms): 6 s on 16 vCPUs (AMD EPYC).", "PBEsol single point, with a search for lower electronic states, in the DFT code, 3 runs (209 atoms): 25 to 31 s each on one H100.", "RPBE stresses of the perfect crystal, for its lattice, in the DFT code (3 atoms): 6 s on 16 vCPUs (AMD EPYC).", "RPBE single point, with a search for lower electronic states, in the DFT code, 3 runs (209 atoms): 27 to 35 s each on one H100.", "r²SCAN single point, with a search for lower electronic states, in the DFT code (210 atoms): 57 s on one H200.", "PBEsol single point, with a search for lower electronic states, in the DFT code (210 atoms): 40 s on one H200.", "RPBE single point, with a search for lower electronic states, in the DFT code (210 atoms): 25 s on one H200.", "r²SCAN relaxations of forms, paths and saddles in the DFT code, 6 runs (95 atoms): 128 to 312 s each on 8 vCPUs (AMD EPYC 9755, Intel Xeon 6975P-C).", "r²SCAN single point, with a search for lower electronic states, in the DFT code, 8 runs (95 to 96 atoms): 455 to 604 s each on 8 vCPUs (AMD EPYC, AMD EPYC 9755, Intel Xeon).", "PBEsol single point, with a search for lower electronic states, in the DFT code, 4 runs (95 to 96 atoms): 166 to 271 s each on 8 vCPUs (AMD EPYC, AMD EPYC 9755).", "RPBE single point, with a search for lower electronic states, in the DFT code, 4 runs (95 to 96 atoms): 197 to 240 s each on 8 vCPUs (AMD EPYC, AMD EPYC 9755)."]}